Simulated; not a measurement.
{"formula": "Y8MnIn3", "space_group": "P6_3mc", "property": "magnetic ground state among collinear orders", "method": {"name": "r²SCAN", "program": "dft", "known_error": "On metals of V to Ni other than oxides and halides in our tests, it told rightly whether a magnet has a net moment or is an antiferromagnet in 82 of 96, made strong magnets' net moments 14% too large on average, and gave moments to 13 of 22 that have no magnetic order. Its competing phases and elements may have used any of our builds. Put on one zero, their energies agreed within 0.13 meV per atom in nine of ten, but about one magnetic run in fifty ended in another state."}, "notes": ["The moments are spins alone, and a site's is that within a sphere whose radius is about 0.4 of its atom's shortest bond.", "A label such as Y1 counts that element's sites, in the structure's order.", "Moments that are too large can reverse the polarisation's sign, as they do in iron.", "In our tests r²SCAN made most magnetic metals' net moments too large, a few by over half. A weak moment can be several times too large, and even a large one may not be real."], "caution": "Some of these results are doubtful; see the notes after them.", "values": {"magnetic_order": "ferromagnetic", "kind_of_order_is_decided_in_this_method": true, "net_moment_μB_per_formula_unit": 2.08, "magnetisation_T": 0.072, "site_moments_μB": {"Y1": -0.21, "Y3": -0.14, "Y4": -0.13, "Mn": 4.01, "In": 0.04}, "spin_polarisation_at_fermi_level_percent": -78, "list_of_orders": [{"order": "parallel spins", "energy_meV_per_magnetic_atom": 0}, {"order": "spins opposed in none of the Mn–Mn pairs at 6.95 Å and 2/3 at 7.04 Å", "energy_meV_per_magnetic_atom": 26}, {"order": "spins opposed in none of the Mn–Mn pairs at 6.95 Å and 1/3 at 7.04 Å", "energy_meV_per_magnetic_atom": 28}, {"order": "spins opposed in none of the Mn–Mn pairs at 6.95 Å and all at 7.04 Å", "energy_meV_per_magnetic_atom": 47}, {"order": "spins opposed in all of the Mn–Mn pairs at 6.95 Å and half at 7.04 Å", "energy_meV_per_magnetic_atom": 52}]}, "structure": {"cell": {"a": 10.604, "c": 6.952}, "sites": [["Y", "2a", 0, 0, 0], ["Y", "2b", "1/3", "2/3", 0.128], ["Y", "6c", 0.1699, 0.8301, 0.7731], ["Y", "6c", 0.4733, 0.5267, 0.4865], ["Mn", "2b", "1/3", "2/3", 0.7047], ["In", "6c", 0.165, 0.835, 0.2448]], "relaxed_in": "r²SCAN", "starting_structure": "a guess, made by putting other elements into another crystal's structure, and relaxing or resizing it with learned potentials"}, "ground_state": {"method": "r²SCAN", "program": "dft", "energy_above_hull_meV_per_atom": 1}, "notes_on_the_results": {"notes": ["By their coarse meshes of k-points, the list's energies can be several meV off.", "The polarisation is averaged over about 0.1 eV, and is negative since it favours the minority spin.", "This is the lowest state found from five collinear starts. The list's distances and energies, per Mn, are from rougher runs with fewer k-points, on the structure relaxed from parallel spins. With the full k-points, and relaxed only where that promised a gain, the best other state lies 25 meV per Mn higher."]}}